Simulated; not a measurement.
{"reaction": "Hf(CH3)2Cp2 + SiH(NH2)3 → HfH(CH3)2Cp + Si(NH2)3(cyclo[CHCHCHCHCH])", "site": "SiH(NH2)3 stands for a hydride on nitride. The surface is silicon nitride.", "what": "Exchange. It breaks Hf–C and Si–H, and makes Hf–H and Si–C.", "abbreviations": {"Cp": "cyclopentadienyl, C5H5"}, "about": "In area-selective deposition, unwanted growth often starts at a few sites or flaws of the surface that should stay bare. This is one first reaction at such a site, of a precursor, a fragment of one, an inhibitor, a co-reactant or a by-product. The second reactant is a small molecule that stands for one site of a surface, and its other groups only cap the bonds that would go on into the solid. It's free in the gas, so it lacks the solid's stiffness, crowding and neighbouring sites, and a cap that bends round and binds can set a value or a trend. Each molecule is taken as a monomer, though some dimerise, as many of Al's do. The entropies and rates are those of two free molecules, so they don't give a chance of sticking to a surface. The reaction was listed by rule, so the same pair may react faster in another way, and its molecules may never have been made. A complex may be held by a cap, and needn't be the lowest. Formulas show which atoms were joined at the start, and no multiple bonds.", "method": {"program": "PySCF 2.15.1, in Gaussian basis sets with density fitting. Elements beyond Kr have scalar-relativistic core potentials, and lighter ones no relativity.", "search": "The learned potential OrbMol-v2 searched each molecule's shapes, conformers and spins. It sought the path from random guesses with the bonds half made, and by drawing the free molecules together, and followed each saddle down on both sides. Isomers of one complex are taken to interconvert freely.", "structures": "The lowest few forms of each molecule and the lowest path's saddles were relaxed in ωB97X-D3(BJ), in def2-TZVP with def2-SVP on C and H. So were that path's intermediates, and the reactants' complex and the deepest one where the potential binds them by over 34 kJ/mol, in one whole spin. That functional also gave the harmonic vibrations (by finite differences), the dipoles, the Mayer bond orders and the Hirshfeld charges, whose free atoms are spherical, spin-restricted Hartree–Fock ones.", "energies": "Single points on those structures in def2-TZVPD, with no counterpoise correction. ωB97M-V is the main method, and each molecule has the spin that is lowest in it. Open shells are unrestricted, and so is a singlet saddle, pair's complex or molecule with a partly filled d shell, where ωB97X-D3(BJ) finds that lower. Those states were tested for stability only in that functional, from which the others start. The d⁰ molecules of Cr, Ru and Os were tested too, unless a doubt says otherwise, but are taken as open shells only where all four functionals prefer that by 8 kJ/mol or more, since exact exchange favours it. Other singlet molecules are restricted and untested. r²SCAN has no exact exchange, and usually puts barriers too low. Spin–orbit coupling is left out, but for the levels of free O, OH and halogen atoms, which are from separate first-order PBE0 runs in our DFT code.", "thermal_terms": "Ideal gases at 1 bar, of rigid rotors with unscaled harmonic vibrations, each in one conformer. The entropy of modes under about 100 cm⁻¹ is damped by Grimme's formula. All the methods share these terms.", "rates": "Transition-state theory from the free reactants over each saddle, with Eckart's tunnelling. That is in series with their meeting, as hard spheres 5 Å across, and with the products' parting, by detailed balance with such a meeting (or for a single product, with its falling apart at kT/h). They're forward rates, in the limit of high pressure, with any complex in a steady state. An error of 10 kJ/mol changes one eightfold at 300 °C. The shared entropies' error can be tenfold too, and isn't in the spread."}, "known_errors": ["Against measurements on small molecules, ωB97M-V missed three of our five marks. Its reaction enthalpies are off by 7 kJ/mol on average (8%) in 27 cases with no transition metal, which passed, and by 20 (24%) in 14 with one, which missed. Its 16 rates of abstraction are off threefold on average, which passed. Its 12 other rates are off twentyfold, and their changes between like cases by 106%, which missed. The worst are its only two of transition metals: Ti(NMe2)4 with NH3 is ten million times too slow, for no known reason, and Fe(CO)4 with H2, which changes spin, 20,000 times too fast. Its 20 activation energies are off by 7 kJ/mol (42%), which missed. In that order CCSD(T), which lacks that Ti case, is off by 6%, 16%, elevenfold, eightfold and 21%. Four more cases have no calculated rate. Nearly all the rates are of silanes and germanes, and none is of Mo, W, Ru, Rh or Ir, nor of an exchange between centres, a silylation, an addition to an oxo or a transfer of O.", "In 47 random cases with a rate, most of them small, a separate search from other random starts gave one over ten times higher in 1 (2%), by 300,000 times, and over ten times lower in 2.", "DFT refines only the potential's lowest saddle for a stage, unless that fails. ", "No site's model was checked against a measurement on a surface. So a small difference between two sites may be chance."], "molecules": {"Hf(CH3)2Cp2": {"spin": "singlet", "reacting_bonds": ["Hf–C 2.50 Å, order 0.35; summed over that group's 5 donor atoms, 1.67"], "charges_e": ["Hf +0.53"], "dipole_D": 1.9, "symmetry_number": 2}, "SiH(NH2)3": {"spin": "singlet", "reacting_bonds": ["Si–H 1.49 Å, order 0.95"], "charges_e": ["Si +0.42"], "dipole_D": 1.11, "symmetry_number": 1}, "HfH(CH3)2Cp": {"spin": "singlet", "reacting_bonds": ["Hf–H 1.88 Å, order 0.96"], "charges_e": ["Hf +0.61"], "dipole_D": 1.84, "symmetry_number": 1}, "Si(NH2)3(cyclo[CHCHCHCHCH])": {"spin": "singlet", "reacting_bonds": ["Si–C 1.91 Å, order 0.92"], "charges_e": ["Si +0.45"], "dipole_D": 1.3, "symmetry_number": 1}}, "reaction_enthalpy_at_298_K_kJ_mol": {"ωB97M-V": 176.9, "PW6B95-D3(BJ)": 190.0, "PBE0-D3(BJ)": 172.4, "r²SCAN-D4": 171.3, "range": "18.7 kJ/mol, 11% of their mean size", "signs": "agree"}, "of_which_zero_point_kJ_mol": -16.6, "reaction_entropy_at_298_K_J_mol_K": 52.0, "ωB97M-V_reaction_free_energy_at_1_bar_kJ_mol": {"100 °C": 158.1, "200 °C": 153.7, "300 °C": 149.3, "400 °C": 144.9}, "paths": [{"whole_spin": "singlet", "tries": 248, "path": "The lowest that one search found. A lower one may exist.", "another_search": "Those tries were in two searches, and the other's path is 2.9 powers of ten slower at 300 °C in ωB97M-V.", "stages": [{"saddle_between": "the reactants' complex and the products' complex, by descents in DFT", "imaginary_mode_cm-1": "76i", "enthalpy_over_the_free_reactants_at_298_K_kJ_mol": {"ωB97M-V": 140.9, "PW6B95-D3(BJ)": 131.0, "PBE0-D3(BJ)": 130.3, "r²SCAN-D4": 134.1, "range": "10.6 kJ/mol, 8% of their mean size", "signs": "agree"}, "of_which_zero_point_kJ_mol": 8.5, "entropy_at_298_K_J_mol_K": -211.4, "parting": ["Hf–C 2.64 Å, order 0.33; summed over that group's 5 donor atoms, 0.54", "Si–H 1.58 Å, order 0.64"], "forming": ["Hf–H 2.13 Å, order 0.36", "Si–C 2.20 Å, order 0.58"], "other_bonds_between_the_two": ["Hf–Si 3.05 Å, order 0.27", "Hf–N 2.37 Å, order 0.48", "C–Si 2.61 Å, order 0.16"], "charge_on_the_first_reactants_atoms_e": -0.04, "structure_Å": "Hf 0.00 0.00 0.00; C -1.65 -1.44 0.56; H -2.62 -0.94 0.70; H -1.46 -2.06 1.45; H -1.78 -2.14 -0.30; C -1.57 0.93 -1.37; H -1.28 1.91 -1.78; H -1.85 0.29 -2.23; H -2.50 1.09 -0.80; C 1.01 0.19 -2.83; H 0.32 1.01 -3.03; C 0.66 -1.07 -2.32; H -0.36 -1.46 -2.20; C 1.87 -1.85 -2.22; H 1.86 -2.94 -2.19; C 2.92 -1.04 -2.78; H 3.97 -1.35 -2.86; C 2.40 0.20 -3.10; H 2.97 1.06 -3.46; C 0.94 0.73 2.20; H 1.68 0.09 2.67; C 1.22 1.77 1.28; H 2.20 2.08 0.92; C -0.01 2.35 0.89; H -0.14 3.17 0.17; C -1.05 1.67 1.57; H -2.12 1.86 1.46; C -0.46 0.68 2.38; H -1.00 -0.02 3.02; N 3.65 -0.69 1.01; H 4.46 -1.12 1.42; H 3.67 0.31 1.10; Si 2.67 -1.46 -0.21; H 2.06 -0.03 -0.53; N 1.15 -1.99 0.57; H 0.71 -2.82 0.20; H 1.24 -2.12 1.58; N 3.73 -2.83 -0.43; H 3.66 -3.48 -1.19; H 4.64 -2.85 -0.01"}], "lowest_complexes_found": [{"what": "the products' complex", "enthalpy_over_the_free_reactants_at_298_K_kJ_mol": {"ωB97M-V": 75.7, "PW6B95-D3(BJ)": 86.4, "PBE0-D3(BJ)": 75.3, "r²SCAN-D4": 78.9, "range": "11.1 kJ/mol, 14% of their mean size", "signs": "agree"}, "entropy_at_298_K_J_mol_K": -181.3, "parting": ["Hf–C 4.27 Å, order 0.00", "Si–H 2.70 Å, order 0.07"], "forming": ["Hf–H 1.92 Å, order 0.92", "Si–C 1.89 Å, order 0.96"], "other_bonds_between_the_two": ["Hf–Si 3.07 Å, order 0.16", "Hf–N 2.43 Å, order 0.34", "Hf–N 2.49 Å, order 0.33"], "charge_on_the_first_reactants_atoms_e": -0.22}]}], "rates": {"°C": [100, 200, 300, 400], "log10_rate_constant_cm3_per_molecule_and_s": {"ωB97M-V": [-37.2, -32.9, -30.1, -28.1], "PW6B95-D3(BJ)": [-35.8, -31.8, -29.2, -27.3], "PBE0-D3(BJ)": [-35.7, -31.7, -29.1, -27.2], "r²SCAN-D4": [-36.3, -32.2, -29.5, -27.5], "range": [1.5, 1.2, 1.0, 0.9]}, "ωB97M-V_log10_chance_per_collision": [-27.7, -23.4, -20.6, -18.6], "ωB97M-V_limited_at_300_°C_by": "a saddle", "ωB97M-V_tunnelling_factor_at_the_highest_saddle": [1.0, 1.0, 1.0, 1.0]}, "doubts": ["Some of these results are doubtful; see the notes after them."], "notes_on_the_results": {"doubts": ["The highest saddle is also held by another of the model's groups (Hf–N 2.37 Å, order 0.48). Unless that is a neighbouring group of the site itself, a surface may not offer it, so the saddle may lie too low."]}, "run_times": ["search over shapes, conformers and spins, with the learned potential OrbMol-v2 (29 atoms): 193 s on 16 vCPUs (AMD EPYC).", "ωB97X-D3(BJ) relaxations and vibrations, and single points in four functionals, in PySCF, 4 runs (11 to 29 atoms): 147 to 4,411 s each on 8 vCPUs (AMD EPYC, Intel Xeon).", "search over shapes, conformers and spins, with the learned potential OrbMol-v2, 3 runs (11 to 20 atoms): 30 to 74 s each on 4 vCPUs (AMD EPYC, Intel Xeon).", "search for a reaction's path, with the learned potential OrbMol-v2, 2 runs (40 atoms): 4,467 to 4,878 s each on 16 vCPUs (AMD EPYC, Intel Xeon).", "ωB97X-D3(BJ) saddle search and vibrations, and single points in four functionals, in PySCF, 2 runs (40 atoms): 10,376 to 20,979 s each on 32 vCPUs (Intel Xeon).", "ωB97X-D3(BJ) relaxation of a complex, its vibrations, and single points in four functionals, in PySCF, 2 runs (40 atoms): 6,531 to 8,407 s each on 32 vCPUs (AMD EPYC)."]}